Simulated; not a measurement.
{"series": "Thermal ALD from Rh(C2H4)2(acac) and HCOOH", "what_changes": "the film or its face", "about": "These values are gathered from the members' own records, and the series may have further members that aren't given here. A pair of members is compared in the methods that have both. The methods disagree on it if two put it in opposite orders, each by more than any stated margin, and it's otherwise too close to tell if one is within that margin. Signs are counted likewise. A percentage is null where the mean size is within the margin. Agreement between methods doesn't show that they're right.", "quantities": [{"quantity": "the lowest temperature at which the film grows, limited or not, in K", "methods_and_checks": ["Our own mean-field simulations of thermal ALD on one face of the film, every 25 °C from 50 to 650 °C, with rate constants from plane-wave DFT: rev-vdW-DF2's structures and vibrations, and each functional's single points. Doses are 10 Pa of the precursor for 2 s and 100 Pa of each co-reactant for 10 s. optB88-vdW is close kin to rev-vdW-DF2, and RPBE has no dispersion, which can give a molecule a false barrier to landing. The model has only the film's own surface and buries free carbon only where a quantity says so, so it can miss the decomposition that ends a real window. It assumes that by-products never return, so that an uphill cycle can run, that a dose of Si or B limits itself, and that just one layer of a compound film can react in a cycle, and mixes freely. It also assumes that H and a co-reactant's own species don't crowd the precursor's, though in DFT's layers they do. Many windows rest on that, so a note gives rev-vdW-DF2's value with shared crowding where it differs. Each cycle has its own list of steps, whose choice can change a carbon-bearing precursor's growth hundreds of times, and decide whether there is any. A full layer can jam, since a step's products need their whole size in it, which can give a false lack of growth. Growth can be very sensitive to those sizes: making one residue 7% smaller cut one cycle's a hundredfold, and giving fragments that differ only in H their own sizes, in place of one, moved some onsets by over 200 K, in several functionals alike. Growth counts as the film's where it's near its composition, the precursor doesn't go on depositing with its residues, and no one foreign solid stays favoured, with over one atom a nm² of its foreign elements on the face, through all the doses (in unlimited growth, the precursor's) of the last cycle, or of most of the last ones where they swing. One usually is after some dose, so a real film may be impure. Growth doesn't count as self-limited where a longer dose of the precursor, or of a co-reactant with Al or Zn, was found to raise the deposit steeply, to several layers. All four functionals put every checked deposition from a halide, a carbonyl or RuO4 too far uphill, by about half of its enthalpy's mean size, so a lack of growth, or etching, may be false even where they agree. This model missed our pass mark against published processes (70% of each outcome right, and temperatures within 50 K, better than guessing their median and 75% in order). So did an earlier version, whose cases guided its changes. It ran at its own doses, on flat faces, and is fitted to no case, but wasn't built blind to any. Growth counted, self-limited or not, at any temperature that the paper tried, unless one foreign solid stayed favoured. The figures are rev-vdW-DF2's. Its new cases are too few for a pass. Of 6 processes that grew the metal, it grew it in 3, but all of those are just old cases with one more dose. In 6 that grew an oxide or a nitride, it grew no metal, but nothing else either. For 7 precursors, its temperatures of decomposition were a mean 219 K from the published ones (42% of the absolute temperature; +162 K with its sign), or 120 K (23%; +40 K) if their carbon can become graphite, against 85 K for guessing their median. Many of the published ones are only upper bounds, and one is disputed. On the old cases, which are no test of the changes, it grew the metal in 19 of the 24 that did (RPBE in 4, and rev-vdW-DF2 in 2 if every adsorbate crowds every other), and wrongly in 3 of the 11 that didn't. It was off by 78 K (16%; +58 K) in 18 lowest reported temperatures of growth, against 47 K for guessing, and by 267 K (50%; +255 K) in 8 of decomposition, or 126 K (24%; +37 K) with graphite, against 86 K. Temperatures outside 50 to 650 °C count as those ends, and without graphite 9 of the 15 precursors didn't decompose below 650 °C. Most of the processes that grew the metal burn the ligands of Ru, Rh or Ir, and none confirms the model's growth from a chloride, or of a silicide or an aluminide. The model also missed our pass mark on published processes for Co, Cu, Ni, Pt, W and four nitrides, with no silicide or aluminide among them. They were listed beforehand, but the model was then changed after runs on closely related cycles, and a few weren't calculated. In rev-vdW-DF2 it grew the metal in 13 of 15 that did (7 if every adsorbate crowds every other, and 4 in RPBE), though two of those were only a Cu precursor's own decomposition. The count stayed at 13 until more of nitrogen's steps were added, which made it 14, but that came after these results had been seen, so the gain is no test. It grew the metal in just 2 of 12 more that had been set aside as poorer tests. It grew a conducting nitride in 2 of 10 that did, and only from 450 °C. Of 28 that gave an oxide, another nitride or nothing, it wrongly grew the conductor in 11 (4 with that crowding), and nothing in 14. With O₂ or O₃ as the only co-reactant, all 12 processes of Co, Cu, Ni and W really gave oxides, but it gave the metal in 7. It was off by a mean 122 K (23% of the absolute temperature; +89 K with its sign) in 11 lowest reported temperatures of growth, most of all on the nitrides, against 79 K for guessing their median. In 11 temperatures of decomposition, many only bounds and none on Cu or Ni, it was off by 264 K (51%; +264 K), or 135 K (26%; +84 K) with graphite, against 66 K. Those figures count as 650 °C the 2 that didn't grow below that, and the 7 that didn't decompose (1 with graphite)."], "members": [{"member": "Rh(100)", "note": "None up to 923 K in RPBE. With shared crowding, 773 K. The cycles already deposit from 623 K in rev-vdW-DF2 (solid C), 623 K in r²SCAN+rVV10 (solid C) and 598 K in optB88-vdW (solid C), and only the favouring of that solid keeps this from counting. How much of it would form wasn't calculated. At 400 °C rev-vdW-DF2 favours solid C after Rh(C2H4)2(acac), by 0.67 eV an atom. The model keeps such atoms on top, for another dose to remove, so a real film may be less pure, or that solid. The precursor's carbon has no sink in the model's main runs, so any that stays shuts the face, and limits the growth by assumption. A lack of deposition by the precursor alone, or a window's upper end, is therefore no sign that it's stable. In the other limit, if its carbon can also become graphite with no barrier, which may be too easy, the precursor alone first goes on depositing at 175 °C in rev-vdW-DF2. Only bare C atoms and chains become graphite, so any other fragments can jam the face, and delay that by over 100 K. At 300 °C in optB88-vdW the cycles don't settle, but swing, and their mean is given. Such swings need the model's uniform layer, and may not be real.", "rev-vdW-DF2": 673.0, "r²SCAN+rVV10": 723.0, "optB88-vdW": 648.0}, {"member": "Rh(111)", "note": "None up to 923 K in RPBE. With shared crowding, 673 K. The cycles already deposit from 548 K in rev-vdW-DF2 (solid C), 548 K in r²SCAN+rVV10 (solid C) and 523 K in optB88-vdW (solid C), and only the favouring of that solid keeps this from counting. How much of it would form wasn't calculated. The precursor's carbon has no sink in the model's main runs, so any that stays shuts the face, and limits the growth by assumption. A lack of deposition by the precursor alone, or a window's upper end, is therefore no sign that it's stable. In the other limit, if its carbon can also become graphite with no barrier, which may be too easy, the precursor alone first goes on depositing at 150 °C in rev-vdW-DF2. Only bare C atoms and chains become graphite, so any other fragments can jam the face, and delay that by over 100 K.", "rev-vdW-DF2": 698.0, "r²SCAN+rVV10": 723.0, "optB88-vdW": 673.0}, {"member": "Rh(211)", "note": "None up to 923 K in RPBE. With shared crowding, 573 K. The cycles already deposit from 423 K in rev-vdW-DF2 (solid C), 448 K in r²SCAN+rVV10 (solid C) and 423 K in optB88-vdW (solid C), and only the favouring of that solid keeps this from counting. How much of it would form wasn't calculated. At 375 °C rev-vdW-DF2 favours solid C after Rh(C2H4)2(acac), by 0.84 eV an atom. The model keeps such atoms on top, for another dose to remove, so a real film may be less pure, or that solid. In the model all sites are alike, and each fragment and top has the best place that was found, so on this face every site can act as the step's edge, and the terraces have no paths of their own. The precursor's carbon has no sink in the model's main runs, so any that stays shuts the face, and limits the growth by assumption. A lack of deposition by the precursor alone, or a window's upper end, is therefore no sign that it's stable. In the other limit, if its carbon can also become graphite with no barrier, which may be too easy, the precursor alone first goes on depositing at 150 °C in rev-vdW-DF2. Only bare C atoms and chains become graphite, so any other fragments can jam the face, and delay that by over 100 K.", "rev-vdW-DF2": 598.0, "r²SCAN+rVV10": 623.0, "optB88-vdW": 598.0}], "agreement": {"margin": 25.0, "all methods": {"on_each_member's_sign": {"agree": 3, "disagree": 0}, "on_each_pair's_order": {"agree": 2, "disagree": 0, "too_close_to_tell": 1}}, "r²SCAN+rVV10 against rev-vdW-DF2": {"on_each_member's_sign": {"agree": 3, "disagree": 0}, "on_each_pair's_order": {"agree": 2, "disagree": 0, "too_close_to_tell": 1}, "mean_difference": 33.3, "mean_absolute_difference_as_percent_of_the_mean_size": 5.1, "mean_absolute_difference_in_changes_between_members_as_percent_of_their_mean_size": 25.0}, "optB88-vdW against rev-vdW-DF2": {"on_each_member's_sign": {"agree": 3, "disagree": 0}, "on_each_pair's_order": {"agree": 2, "disagree": 0, "too_close_to_tell": 1}, "mean_difference": -16.7, "mean_absolute_difference_as_percent_of_the_mean_size": 2.5, "mean_absolute_difference_in_changes_between_members_as_percent_of_their_mean_size": 25.0}}}, {"quantity": "the lowest temperature at which one dose of the precursor by itself leaves a C atom a nm² in broken ligands, in K", "methods_and_checks": ["Our own mean-field simulations of thermal ALD on one face of the film, every 25 °C from 50 to 650 °C, with rate constants from plane-wave DFT: rev-vdW-DF2's structures and vibrations, and each functional's single points. Doses are 10 Pa of the precursor for 2 s and 100 Pa of each co-reactant for 10 s. optB88-vdW is close kin to rev-vdW-DF2, and RPBE has no dispersion, which can give a molecule a false barrier to landing. The model has only the film's own surface and buries free carbon only where a quantity says so, so it can miss the decomposition that ends a real window. It assumes that by-products never return, so that an uphill cycle can run, that a dose of Si or B limits itself, and that just one layer of a compound film can react in a cycle, and mixes freely. It also assumes that H and a co-reactant's own species don't crowd the precursor's, though in DFT's layers they do. Many windows rest on that, so a note gives rev-vdW-DF2's value with shared crowding where it differs. Each cycle has its own list of steps, whose choice can change a carbon-bearing precursor's growth hundreds of times, and decide whether there is any. A full layer can jam, since a step's products need their whole size in it, which can give a false lack of growth. Growth can be very sensitive to those sizes: making one residue 7% smaller cut one cycle's a hundredfold, and giving fragments that differ only in H their own sizes, in place of one, moved some onsets by over 200 K, in several functionals alike. Growth counts as the film's where it's near its composition, the precursor doesn't go on depositing with its residues, and no one foreign solid stays favoured, with over one atom a nm² of its foreign elements on the face, through all the doses (in unlimited growth, the precursor's) of the last cycle, or of most of the last ones where they swing. One usually is after some dose, so a real film may be impure. Growth doesn't count as self-limited where a longer dose of the precursor, or of a co-reactant with Al or Zn, was found to raise the deposit steeply, to several layers. All four functionals put every checked deposition from a halide, a carbonyl or RuO4 too far uphill, by about half of its enthalpy's mean size, so a lack of growth, or etching, may be false even where they agree. This model missed our pass mark against published processes (70% of each outcome right, and temperatures within 50 K, better than guessing their median and 75% in order). So did an earlier version, whose cases guided its changes. It ran at its own doses, on flat faces, and is fitted to no case, but wasn't built blind to any. Growth counted, self-limited or not, at any temperature that the paper tried, unless one foreign solid stayed favoured. The figures are rev-vdW-DF2's. Its new cases are too few for a pass. Of 6 processes that grew the metal, it grew it in 3, but all of those are just old cases with one more dose. In 6 that grew an oxide or a nitride, it grew no metal, but nothing else either. For 7 precursors, its temperatures of decomposition were a mean 219 K from the published ones (42% of the absolute temperature; +162 K with its sign), or 120 K (23%; +40 K) if their carbon can become graphite, against 85 K for guessing their median. Many of the published ones are only upper bounds, and one is disputed. On the old cases, which are no test of the changes, it grew the metal in 19 of the 24 that did (RPBE in 4, and rev-vdW-DF2 in 2 if every adsorbate crowds every other), and wrongly in 3 of the 11 that didn't. It was off by 78 K (16%; +58 K) in 18 lowest reported temperatures of growth, against 47 K for guessing, and by 267 K (50%; +255 K) in 8 of decomposition, or 126 K (24%; +37 K) with graphite, against 86 K. Temperatures outside 50 to 650 °C count as those ends, and without graphite 9 of the 15 precursors didn't decompose below 650 °C. Most of the processes that grew the metal burn the ligands of Ru, Rh or Ir, and none confirms the model's growth from a chloride, or of a silicide or an aluminide. The model also missed our pass mark on published processes for Co, Cu, Ni, Pt, W and four nitrides, with no silicide or aluminide among them. They were listed beforehand, but the model was then changed after runs on closely related cycles, and a few weren't calculated. In rev-vdW-DF2 it grew the metal in 13 of 15 that did (7 if every adsorbate crowds every other, and 4 in RPBE), though two of those were only a Cu precursor's own decomposition. The count stayed at 13 until more of nitrogen's steps were added, which made it 14, but that came after these results had been seen, so the gain is no test. It grew the metal in just 2 of 12 more that had been set aside as poorer tests. It grew a conducting nitride in 2 of 10 that did, and only from 450 °C. Of 28 that gave an oxide, another nitride or nothing, it wrongly grew the conductor in 11 (4 with that crowding), and nothing in 14. With O₂ or O₃ as the only co-reactant, all 12 processes of Co, Cu, Ni and W really gave oxides, but it gave the metal in 7. It was off by a mean 122 K (23% of the absolute temperature; +89 K with its sign) in 11 lowest reported temperatures of growth, most of all on the nitrides, against 79 K for guessing their median. In 11 temperatures of decomposition, many only bounds and none on Cu or Ni, it was off by 264 K (51%; +264 K), or 135 K (26%; +84 K) with graphite, against 66 K. Those figures count as 650 °C the 2 that didn't grow below that, and the 7 that didn't decompose (1 with graphite)."], "members": [{"member": "Rh(100)", "note": "None up to 923 K in RPBE. Perhaps lower in rev-vdW-DF2, r²SCAN+rVV10 and optB88-vdW. The precursor's carbon has no sink in the model's main runs, so any that stays shuts the face, and limits the growth by assumption. A lack of deposition by the precursor alone, or a window's upper end, is therefore no sign that it's stable. In the other limit, if its carbon can also become graphite with no barrier, which may be too easy, the precursor alone first goes on depositing at 175 °C in rev-vdW-DF2. Only bare C atoms and chains become graphite, so any other fragments can jam the face, and delay that by over 100 K.", "rev-vdW-DF2": 323.0, "r²SCAN+rVV10": 323.0, "optB88-vdW": 323.0}, {"member": "Rh(111)", "note": "None up to 923 K in RPBE. Perhaps lower in rev-vdW-DF2, r²SCAN+rVV10 and optB88-vdW. The precursor's carbon has no sink in the model's main runs, so any that stays shuts the face, and limits the growth by assumption. A lack of deposition by the precursor alone, or a window's upper end, is therefore no sign that it's stable. In the other limit, if its carbon can also become graphite with no barrier, which may be too easy, the precursor alone first goes on depositing at 150 °C in rev-vdW-DF2. Only bare C atoms and chains become graphite, so any other fragments can jam the face, and delay that by over 100 K.", "rev-vdW-DF2": 323.0, "r²SCAN+rVV10": 323.0, "optB88-vdW": 323.0}, {"member": "Rh(211)", "note": "None up to 923 K in RPBE. Perhaps lower in rev-vdW-DF2, r²SCAN+rVV10 and optB88-vdW. In the model all sites are alike, and each fragment and top has the best place that was found, so on this face every site can act as the step's edge, and the terraces have no paths of their own. The precursor's carbon has no sink in the model's main runs, so any that stays shuts the face, and limits the growth by assumption. A lack of deposition by the precursor alone, or a window's upper end, is therefore no sign that it's stable. In the other limit, if its carbon can also become graphite with no barrier, which may be too easy, the precursor alone first goes on depositing at 150 °C in rev-vdW-DF2. Only bare C atoms and chains become graphite, so any other fragments can jam the face, and delay that by over 100 K.", "rev-vdW-DF2": 323.0, "r²SCAN+rVV10": 323.0, "optB88-vdW": 323.0}], "agreement": {"margin": 25.0, "all methods": {"on_each_member's_sign": {"agree": 3, "disagree": 0}, "on_each_pair's_order": {"agree": 0, "disagree": 0, "too_close_to_tell": 3}}, "r²SCAN+rVV10 against rev-vdW-DF2": {"on_each_member's_sign": {"agree": 3, "disagree": 0}, "on_each_pair's_order": {"agree": 0, "disagree": 0, "too_close_to_tell": 3}, "mean_difference": 0.0, "mean_absolute_difference_as_percent_of_the_mean_size": 0.0, "mean_absolute_difference_in_changes_between_members_as_percent_of_their_mean_size": null}, "optB88-vdW against rev-vdW-DF2": {"on_each_member's_sign": {"agree": 3, "disagree": 0}, "on_each_pair's_order": {"agree": 0, "disagree": 0, "too_close_to_tell": 3}, "mean_difference": 0.0, "mean_absolute_difference_as_percent_of_the_mean_size": 0.0, "mean_absolute_difference_in_changes_between_members_as_percent_of_their_mean_size": null}}}, {"quantity": "the lowest temperature at which the precursor by itself goes on depositing if its carbon can also become graphite with no barrier, in K", "methods_and_checks": ["Our own mean-field simulations of thermal ALD on one face of the film, every 25 °C from 50 to 650 °C, with rate constants from plane-wave DFT: rev-vdW-DF2's structures and vibrations, and each functional's single points. Doses are 10 Pa of the precursor for 2 s and 100 Pa of each co-reactant for 10 s. optB88-vdW is close kin to rev-vdW-DF2, and RPBE has no dispersion, which can give a molecule a false barrier to landing. The model has only the film's own surface and buries free carbon only where a quantity says so, so it can miss the decomposition that ends a real window. It assumes that by-products never return, so that an uphill cycle can run, that a dose of Si or B limits itself, and that just one layer of a compound film can react in a cycle, and mixes freely. It also assumes that H and a co-reactant's own species don't crowd the precursor's, though in DFT's layers they do. Many windows rest on that, so a note gives rev-vdW-DF2's value with shared crowding where it differs. Each cycle has its own list of steps, whose choice can change a carbon-bearing precursor's growth hundreds of times, and decide whether there is any. A full layer can jam, since a step's products need their whole size in it, which can give a false lack of growth. Growth can be very sensitive to those sizes: making one residue 7% smaller cut one cycle's a hundredfold, and giving fragments that differ only in H their own sizes, in place of one, moved some onsets by over 200 K, in several functionals alike. Growth counts as the film's where it's near its composition, the precursor doesn't go on depositing with its residues, and no one foreign solid stays favoured, with over one atom a nm² of its foreign elements on the face, through all the doses (in unlimited growth, the precursor's) of the last cycle, or of most of the last ones where they swing. One usually is after some dose, so a real film may be impure. Growth doesn't count as self-limited where a longer dose of the precursor, or of a co-reactant with Al or Zn, was found to raise the deposit steeply, to several layers. All four functionals put every checked deposition from a halide, a carbonyl or RuO4 too far uphill, by about half of its enthalpy's mean size, so a lack of growth, or etching, may be false even where they agree. This model missed our pass mark against published processes (70% of each outcome right, and temperatures within 50 K, better than guessing their median and 75% in order). So did an earlier version, whose cases guided its changes. It ran at its own doses, on flat faces, and is fitted to no case, but wasn't built blind to any. Growth counted, self-limited or not, at any temperature that the paper tried, unless one foreign solid stayed favoured. The figures are rev-vdW-DF2's. Its new cases are too few for a pass. Of 6 processes that grew the metal, it grew it in 3, but all of those are just old cases with one more dose. In 6 that grew an oxide or a nitride, it grew no metal, but nothing else either. For 7 precursors, its temperatures of decomposition were a mean 219 K from the published ones (42% of the absolute temperature; +162 K with its sign), or 120 K (23%; +40 K) if their carbon can become graphite, against 85 K for guessing their median. Many of the published ones are only upper bounds, and one is disputed. On the old cases, which are no test of the changes, it grew the metal in 19 of the 24 that did (RPBE in 4, and rev-vdW-DF2 in 2 if every adsorbate crowds every other), and wrongly in 3 of the 11 that didn't. It was off by 78 K (16%; +58 K) in 18 lowest reported temperatures of growth, against 47 K for guessing, and by 267 K (50%; +255 K) in 8 of decomposition, or 126 K (24%; +37 K) with graphite, against 86 K. Temperatures outside 50 to 650 °C count as those ends, and without graphite 9 of the 15 precursors didn't decompose below 650 °C. Most of the processes that grew the metal burn the ligands of Ru, Rh or Ir, and none confirms the model's growth from a chloride, or of a silicide or an aluminide. The model also missed our pass mark on published processes for Co, Cu, Ni, Pt, W and four nitrides, with no silicide or aluminide among them. They were listed beforehand, but the model was then changed after runs on closely related cycles, and a few weren't calculated. In rev-vdW-DF2 it grew the metal in 13 of 15 that did (7 if every adsorbate crowds every other, and 4 in RPBE), though two of those were only a Cu precursor's own decomposition. The count stayed at 13 until more of nitrogen's steps were added, which made it 14, but that came after these results had been seen, so the gain is no test. It grew the metal in just 2 of 12 more that had been set aside as poorer tests. It grew a conducting nitride in 2 of 10 that did, and only from 450 °C. Of 28 that gave an oxide, another nitride or nothing, it wrongly grew the conductor in 11 (4 with that crowding), and nothing in 14. With O₂ or O₃ as the only co-reactant, all 12 processes of Co, Cu, Ni and W really gave oxides, but it gave the metal in 7. It was off by a mean 122 K (23% of the absolute temperature; +89 K with its sign) in 11 lowest reported temperatures of growth, most of all on the nitrides, against 79 K for guessing their median. In 11 temperatures of decomposition, many only bounds and none on Cu or Ni, it was off by 264 K (51%; +264 K), or 135 K (26%; +84 K) with graphite, against 66 K. Those figures count as 650 °C the 2 that didn't grow below that, and the 7 that didn't decompose (1 with graphite)."], "members": [{"member": "Rh(100)", "note": "No temperature can be given in RPBE. The precursor's carbon has no sink in the model's main runs, so any that stays shuts the face, and limits the growth by assumption. A lack of deposition by the precursor alone, or a window's upper end, is therefore no sign that it's stable. In the other limit, if its carbon can also become graphite with no barrier, which may be too easy, the precursor alone first goes on depositing at 175 °C in rev-vdW-DF2. Only bare C atoms and chains become graphite, so any other fragments can jam the face, and delay that by over 100 K.", "rev-vdW-DF2": 448.0, "r²SCAN+rVV10": 473.0, "optB88-vdW": 423.0}, {"member": "Rh(111)", "note": "No temperature can be given in RPBE. The precursor's carbon has no sink in the model's main runs, so any that stays shuts the face, and limits the growth by assumption. A lack of deposition by the precursor alone, or a window's upper end, is therefore no sign that it's stable. In the other limit, if its carbon can also become graphite with no barrier, which may be too easy, the precursor alone first goes on depositing at 150 °C in rev-vdW-DF2. Only bare C atoms and chains become graphite, so any other fragments can jam the face, and delay that by over 100 K.", "rev-vdW-DF2": 423.0, "r²SCAN+rVV10": 448.0, "optB88-vdW": 423.0}, {"member": "Rh(211)", "note": "No temperature can be given in RPBE. In the model all sites are alike, and each fragment and top has the best place that was found, so on this face every site can act as the step's edge, and the terraces have no paths of their own. The precursor's carbon has no sink in the model's main runs, so any that stays shuts the face, and limits the growth by assumption. A lack of deposition by the precursor alone, or a window's upper end, is therefore no sign that it's stable. In the other limit, if its carbon can also become graphite with no barrier, which may be too easy, the precursor alone first goes on depositing at 150 °C in rev-vdW-DF2. Only bare C atoms and chains become graphite, so any other fragments can jam the face, and delay that by over 100 K.", "rev-vdW-DF2": 423.0, "r²SCAN+rVV10": 448.0, "optB88-vdW": 423.0}], "agreement": {"margin": 25.0, "all methods": {"on_each_member's_sign": {"agree": 3, "disagree": 0}, "on_each_pair's_order": {"agree": 0, "disagree": 0, "too_close_to_tell": 3}}, "r²SCAN+rVV10 against rev-vdW-DF2": {"on_each_member's_sign": {"agree": 3, "disagree": 0}, "on_each_pair's_order": {"agree": 0, "disagree": 0, "too_close_to_tell": 3}, "mean_difference": 25.0, "mean_absolute_difference_as_percent_of_the_mean_size": 5.8, "mean_absolute_difference_in_changes_between_members_as_percent_of_their_mean_size": null}, "optB88-vdW against rev-vdW-DF2": {"on_each_member's_sign": {"agree": 3, "disagree": 0}, "on_each_pair's_order": {"agree": 0, "disagree": 0, "too_close_to_tell": 3}, "mean_difference": -8.33, "mean_absolute_difference_as_percent_of_the_mean_size": 1.9, "mean_absolute_difference_in_changes_between_members_as_percent_of_their_mean_size": null}}}, {"quantity": "the width of the film's window of self-limited growth up to 400 °C, in K (25 for each temperature in it)", "methods_and_checks": ["Our own mean-field simulations of thermal ALD on one face of the film, every 25 °C from 50 to 650 °C, with rate constants from plane-wave DFT: rev-vdW-DF2's structures and vibrations, and each functional's single points. Doses are 10 Pa of the precursor for 2 s and 100 Pa of each co-reactant for 10 s. optB88-vdW is close kin to rev-vdW-DF2, and RPBE has no dispersion, which can give a molecule a false barrier to landing. The model has only the film's own surface and buries free carbon only where a quantity says so, so it can miss the decomposition that ends a real window. It assumes that by-products never return, so that an uphill cycle can run, that a dose of Si or B limits itself, and that just one layer of a compound film can react in a cycle, and mixes freely. It also assumes that H and a co-reactant's own species don't crowd the precursor's, though in DFT's layers they do. Many windows rest on that, so a note gives rev-vdW-DF2's value with shared crowding where it differs. Each cycle has its own list of steps, whose choice can change a carbon-bearing precursor's growth hundreds of times, and decide whether there is any. A full layer can jam, since a step's products need their whole size in it, which can give a false lack of growth. Growth can be very sensitive to those sizes: making one residue 7% smaller cut one cycle's a hundredfold, and giving fragments that differ only in H their own sizes, in place of one, moved some onsets by over 200 K, in several functionals alike. Growth counts as the film's where it's near its composition, the precursor doesn't go on depositing with its residues, and no one foreign solid stays favoured, with over one atom a nm² of its foreign elements on the face, through all the doses (in unlimited growth, the precursor's) of the last cycle, or of most of the last ones where they swing. One usually is after some dose, so a real film may be impure. Growth doesn't count as self-limited where a longer dose of the precursor, or of a co-reactant with Al or Zn, was found to raise the deposit steeply, to several layers. All four functionals put every checked deposition from a halide, a carbonyl or RuO4 too far uphill, by about half of its enthalpy's mean size, so a lack of growth, or etching, may be false even where they agree. This model missed our pass mark against published processes (70% of each outcome right, and temperatures within 50 K, better than guessing their median and 75% in order). So did an earlier version, whose cases guided its changes. It ran at its own doses, on flat faces, and is fitted to no case, but wasn't built blind to any. Growth counted, self-limited or not, at any temperature that the paper tried, unless one foreign solid stayed favoured. The figures are rev-vdW-DF2's. Its new cases are too few for a pass. Of 6 processes that grew the metal, it grew it in 3, but all of those are just old cases with one more dose. In 6 that grew an oxide or a nitride, it grew no metal, but nothing else either. For 7 precursors, its temperatures of decomposition were a mean 219 K from the published ones (42% of the absolute temperature; +162 K with its sign), or 120 K (23%; +40 K) if their carbon can become graphite, against 85 K for guessing their median. Many of the published ones are only upper bounds, and one is disputed. On the old cases, which are no test of the changes, it grew the metal in 19 of the 24 that did (RPBE in 4, and rev-vdW-DF2 in 2 if every adsorbate crowds every other), and wrongly in 3 of the 11 that didn't. It was off by 78 K (16%; +58 K) in 18 lowest reported temperatures of growth, against 47 K for guessing, and by 267 K (50%; +255 K) in 8 of decomposition, or 126 K (24%; +37 K) with graphite, against 86 K. Temperatures outside 50 to 650 °C count as those ends, and without graphite 9 of the 15 precursors didn't decompose below 650 °C. Most of the processes that grew the metal burn the ligands of Ru, Rh or Ir, and none confirms the model's growth from a chloride, or of a silicide or an aluminide. The model also missed our pass mark on published processes for Co, Cu, Ni, Pt, W and four nitrides, with no silicide or aluminide among them. They were listed beforehand, but the model was then changed after runs on closely related cycles, and a few weren't calculated. In rev-vdW-DF2 it grew the metal in 13 of 15 that did (7 if every adsorbate crowds every other, and 4 in RPBE), though two of those were only a Cu precursor's own decomposition. The count stayed at 13 until more of nitrogen's steps were added, which made it 14, but that came after these results had been seen, so the gain is no test. It grew the metal in just 2 of 12 more that had been set aside as poorer tests. It grew a conducting nitride in 2 of 10 that did, and only from 450 °C. Of 28 that gave an oxide, another nitride or nothing, it wrongly grew the conductor in 11 (4 with that crowding), and nothing in 14. With O₂ or O₃ as the only co-reactant, all 12 processes of Co, Cu, Ni and W really gave oxides, but it gave the metal in 7. It was off by a mean 122 K (23% of the absolute temperature; +89 K with its sign) in 11 lowest reported temperatures of growth, most of all on the nitrides, against 79 K for guessing their median. In 11 temperatures of decomposition, many only bounds and none on Cu or Ni, it was off by 264 K (51%; +264 K), or 135 K (26%; +84 K) with graphite, against 66 K. Those figures count as 650 °C the 2 that didn't grow below that, and the 7 that didn't decompose (1 with graphite)."], "members": [{"member": "Rh(100)", "note": "With shared crowding, 0 K. The precursor's own deposition leaves 0 K of rev-vdW-DF2's window if its carbon can also become graphite with no barrier. At 400 °C rev-vdW-DF2 favours solid C after Rh(C2H4)2(acac), by 0.67 eV an atom. The model keeps such atoms on top, for another dose to remove, so a real film may be less pure, or that solid. The precursor's carbon has no sink in the model's main runs, so any that stays shuts the face, and limits the growth by assumption. A lack of deposition by the precursor alone, or a window's upper end, is therefore no sign that it's stable. In the other limit, if its carbon can also become graphite with no barrier, which may be too easy, the precursor alone first goes on depositing at 175 °C in rev-vdW-DF2. Only bare C atoms and chains become graphite, so any other fragments can jam the face, and delay that by over 100 K. At 300 °C in optB88-vdW the cycles don't settle, but swing, and their mean is given. Such swings need the model's uniform layer, and may not be real.", "rev-vdW-DF2": 25.0, "r²SCAN+rVV10": 0.0, "optB88-vdW": 50.0, "RPBE": 0.0}, {"member": "Rh(111)", "note": "With shared crowding, 25 K. The precursor's carbon has no sink in the model's main runs, so any that stays shuts the face, and limits the growth by assumption. A lack of deposition by the precursor alone, or a window's upper end, is therefore no sign that it's stable. In the other limit, if its carbon can also become graphite with no barrier, which may be too easy, the precursor alone first goes on depositing at 150 °C in rev-vdW-DF2. Only bare C atoms and chains become graphite, so any other fragments can jam the face, and delay that by over 100 K.", "rev-vdW-DF2": 0.0, "r²SCAN+rVV10": 0.0, "optB88-vdW": 25.0, "RPBE": 0.0}, {"member": "Rh(211)", "note": "With shared crowding, 125 K. The precursor's own deposition leaves 0 K of rev-vdW-DF2's window if its carbon can also become graphite with no barrier. At 375 °C rev-vdW-DF2 favours solid C after Rh(C2H4)2(acac), by 0.84 eV an atom. The model keeps such atoms on top, for another dose to remove, so a real film may be less pure, or that solid. In the model all sites are alike, and each fragment and top has the best place that was found, so on this face every site can act as the step's edge, and the terraces have no paths of their own. The precursor's carbon has no sink in the model's main runs, so any that stays shuts the face, and limits the growth by assumption. A lack of deposition by the precursor alone, or a window's upper end, is therefore no sign that it's stable. In the other limit, if its carbon can also become graphite with no barrier, which may be too easy, the precursor alone first goes on depositing at 150 °C in rev-vdW-DF2. Only bare C atoms and chains become graphite, so any other fragments can jam the face, and delay that by over 100 K.", "rev-vdW-DF2": 100.0, "r²SCAN+rVV10": 75.0, "optB88-vdW": 100.0, "RPBE": 0.0}], "agreement": {"margin": 25.0, "all methods but RPBE": {"on_each_member's_sign": {"agree": 1, "disagree": 0, "too_close_to_tell": 2}, "on_each_pair's_order": {"agree": 2, "disagree": 0, "too_close_to_tell": 1}}, "all methods": {"on_each_member's_sign": {"agree": 0, "disagree": 0, "too_close_to_tell": 3}, "on_each_pair's_order": {"agree": 0, "disagree": 0, "too_close_to_tell": 3}}, "r²SCAN+rVV10 against rev-vdW-DF2": {"on_each_member's_sign": {"agree": 1, "disagree": 0, "too_close_to_tell": 2}, "on_each_pair's_order": {"agree": 2, "disagree": 0, "too_close_to_tell": 1}, "mean_difference": -16.7, "mean_absolute_difference_as_percent_of_the_mean_size": 40.0, "mean_absolute_difference_in_changes_between_members_as_percent_of_their_mean_size": 25.0}, "optB88-vdW against rev-vdW-DF2": {"on_each_member's_sign": {"agree": 1, "disagree": 0, "too_close_to_tell": 2}, "on_each_pair's_order": {"agree": 2, "disagree": 0, "too_close_to_tell": 1}, "mean_difference": 16.7, "mean_absolute_difference_as_percent_of_the_mean_size": 40.0, "mean_absolute_difference_in_changes_between_members_as_percent_of_their_mean_size": 25.0}, "RPBE against rev-vdW-DF2": {"on_each_member's_sign": {"agree": 0, "disagree": 0, "too_close_to_tell": 3}, "on_each_pair's_order": {"agree": 0, "disagree": 0, "too_close_to_tell": 3}, "mean_difference": -41.7, "mean_absolute_difference_as_percent_of_the_mean_size": 100.0, "mean_absolute_difference_in_changes_between_members_as_percent_of_their_mean_size": 100.0}}}]}